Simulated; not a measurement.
{"formula": "Fr2RbPdF6", "space_group": "I4/mmm", "property": "a calculation that gave no result", "of": {"calculation": "magnetocrystalline anisotropy", "settings": {"functional": "r2SCAN", "self-consistent": false}}, "method": {"name": "magnetocrystalline anisotropy, for the crystal as relaxed in r²SCAN", "program": "dft"}, "notes": ["The remaining notes are on the crystal's structure and ground state.", "Nearly all the compounds of Fr from which the hull is built are copies of like elements' compounds, so a missing competing phase is likelier than usual.", "r²SCAN can choose the wrong magnetic order, or give one to a crystal that really has none."], "caution": "The crystal's structure or ground state is in some doubt; see the notes after the results.", "structure": {"cell": {"a": 6.55, "c": 9.706}, "sites": [["Fr", "4d", 0, 0.5, 0.25], ["Rb", "2a", 0, 0, 0], ["Pd", "2b", 0, 0, 0.5], ["F", "4e", 0, 0, 0.2746], ["F", "8h", 0.2877, 0.2877, 0]], "relaxed_in": "r²SCAN", "starting_structure": "a guess, made by putting other elements into another crystal's structure, with its cell estimated from like compounds, by learned potentials and a fit to DFT's volumes"}, "ground_state": {"method": "r²SCAN", "program": "dft", "energy_above_hull_meV_per_atom": 0, "magnetic_order": "antiferromagnetic"}, "notes_on_the_results": {"notes": ["The anisotropy is not settled, since second variation couldn't be solved, and self-consistent runs alone aren't made for an order of so low a symmetry. The finest k-mesh has 24 points, with a smearing of 0.05 eV.", "The remaining notes are on the crystal's structure and ground state.", "Without a U, the gap in r²SCAN of a compound with moments on an open d shell can be several times too narrow."]}, "run_times": {"this_calculation": ["r²SCAN single point with force-theorem magnetic anisotropy, stopped by an error (20 atoms, 24 k-points, spin-polarised): 86 s on 16 vCPUs (Intel Xeon).", "r²SCAN single point (20 atoms, 24 k-points, spin-polarised): 51 s on 4 vCPUs (Intel Xeon).", "pymatgen, Ewald sums of magnetic dipoles: 1 s on 4 vCPUs (AMD EPYC).", "Together these used 26 vCPU-minutes."]}}